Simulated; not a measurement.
{"formula": "La2MgIr5B2", "space_group": "P4/mbm", "property": "plasma frequency and Fermi velocity", "method": {"name": "r²SCAN", "program": "The DFT code and BoltzTraP2 26.3.1", "known_error": "In our tests on 28 metals, its plasma frequencies missed the measured ones by 13% in the median and were mostly too high, most of all in the magnets Fe and FeSn, at 1.7 and 2.6 times the measured."}, "notes": ["BoltzTraP2 interpolated the bands from 190 irreducible k-points. The sums over the Fermi surface are at 300 K, without spin–orbit coupling. The plasma frequency is Drude's, unscreened. All electrons are taken to have one mean free path λ, which isn't calculated. Correlations that make electrons heavier are left out."], "structure": {"cell": {"a": 10.046, "c": 3.137}, "sites": [["La", "4g", 0.18, 0.68, 0], ["Mg", "2a", 0, 0, 0], ["Ir", "2c", 0, 0.5, 0.5], ["Ir", "8j", 0.0675, 0.2315, 0.5], ["B", "4g", 0.3808, 0.8808, 0]], "relaxed_in": "r²SCAN", "starting_structure": "a guess, made by putting other elements into a known structure and scaling its cell"}, "values": {"plasma_frequency_eV": 3.73, "rms_fermi_velocity_1e5_m_per_s": 5.21, "resistivity_times_mean_free_path_1e-16_ohm_m2": 20.2, "lowest_plasma_frequency_eV": 3.03, "highest_plasma_frequency_eV": 4.03, "resistivity_times_mean_free_path_along_best_axis_1e-16_ohm_m2": 18.6, "resistivity_times_mean_free_path_along_worst_axis_1e-16_ohm_m2": 24.4}, "ground_state": {"method": "r²SCAN", "program": "dft", "energy_above_hull_meV_per_atom": 190, "magnetic_order": "none"}, "notes_on_the_results": {"notes": ["The plasma frequency is 4.03 eV in the ab plane and 3.03 along c, with a root mean square of 3.73. On their own k-mesh, these sums have 0.31 states per eV and atom at the Fermi level.", "The resistivity times λ is 18.6 × 10⁻¹⁶ Ω m² in the ab plane and 24.4 along c, with a harmonic mean of 20.2."]}, "run_times": {"this_property": ["r²SCAN single point with band energies, 5 runs (20 atoms, 144 k-points): from 14 s (bands at 84 k-points) to 50 s (bands at 320 k-points) on 16 vCPUs, summing to 2.8 min.", "BoltzTraP2, band interpolation and Boltzmann transport, 3 runs (20 atoms, 11 bands): from 7 s (42 irreducible k-points) to 8 s (84 irreducible k-points) on 4 vCPUs (AMD EPYC), summing to 22 s.", "Together these used 47 vCPU-minutes."]}}